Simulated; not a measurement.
{"series": "Thermal ALD on NiSi(111) with SiH3N(CH3)2", "what_changes": "the metal's precursor", "about": "These values are gathered from the members' own records, and the series may have further members that aren't given here. A pair of members is compared in the methods that have both. The methods disagree on it if two put it in opposite orders, each by more than any stated margin, and it's otherwise too close to tell if one is within that margin. Signs are counted likewise. A percentage is null where the mean size is within the margin. Agreement between methods doesn't show that they're right.", "quantities": [{"quantity": "the lowest temperature at which the film grows, limited or not, in K", "methods_and_checks": ["Our own mean-field simulations of thermal ALD on one face of the film, every 25 °C from 50 to 650 °C, with rate constants from plane-wave DFT: rev-vdW-DF2's structures and vibrations, and each functional's single points. Doses are 10 Pa of the precursor for 2 s and 100 Pa of each co-reactant for 10 s. optB88-vdW is close kin to rev-vdW-DF2, and RPBE has no dispersion, which can give a molecule a false barrier to landing. The model has only the film's own surface and buries free carbon only where a quantity says so, so it can miss the decomposition that ends a real window. It assumes that by-products never return, so that an uphill cycle can run, that a dose of Si or B limits itself, and that just one layer of a compound film can react in a cycle, and mixes freely. It also assumes that H and a co-reactant's own species don't crowd the precursor's, though in DFT's layers they do. Many windows rest on that, so a note gives rev-vdW-DF2's value with shared crowding where it differs. Each cycle has its own list of steps, whose choice can change a carbon-bearing precursor's growth hundreds of times, and decide whether there is any. A full layer can jam, since a step's products need their whole size in it, which can give a false lack of growth. Growth can be very sensitive to those sizes: making one residue 7% smaller cut one cycle's a hundredfold, and giving fragments that differ only in H their own sizes, in place of one, moved some onsets by over 200 K, in several functionals alike. Growth counts as the film's where it's near its composition, the precursor doesn't go on depositing with its residues, and no one foreign solid stays favoured, with over one atom a nm² of its foreign elements on the face, through all the doses (in unlimited growth, the precursor's) of the last cycle, or of most of the last ones where they swing. One usually is after some dose, so a real film may be impure. Growth doesn't count as self-limited where a longer dose of the precursor, or of a co-reactant with Al or Zn, was found to raise the deposit steeply, to several layers. All four functionals put every checked deposition from a halide, a carbonyl or RuO4 too far uphill, by about half of its enthalpy's mean size, so a lack of growth, or etching, may be false even where they agree. This model missed our pass mark against published processes (70% of each outcome right, and temperatures within 50 K, better than guessing their median and 75% in order). So did an earlier version, whose cases guided its changes. It ran at its own doses, on flat faces, and is fitted to no case, but wasn't built blind to any. Growth counted, self-limited or not, at any temperature that the paper tried, unless one foreign solid stayed favoured. The figures are rev-vdW-DF2's. Its new cases are too few for a pass. Of 6 processes that grew the metal, it grew it in 3, but all of those are just old cases with one more dose. In 6 that grew an oxide or a nitride, it grew no metal, but nothing else either. For 7 precursors, its temperatures of decomposition were a mean 219 K from the published ones (42% of the absolute temperature; +162 K with its sign), or 120 K (23%; +40 K) if their carbon can become graphite, against 85 K for guessing their median. Many of the published ones are only upper bounds, and one is disputed. On the old cases, which are no test of the changes, it grew the metal in 19 of the 24 that did (RPBE in 4, and rev-vdW-DF2 in 2 if every adsorbate crowds every other), and wrongly in 3 of the 11 that didn't. It was off by 78 K (16%; +58 K) in 18 lowest reported temperatures of growth, against 47 K for guessing, and by 267 K (50%; +255 K) in 8 of decomposition, or 126 K (24%; +37 K) with graphite, against 86 K. Temperatures outside 50 to 650 °C count as those ends, and without graphite 9 of the 15 precursors didn't decompose below 650 °C. Most of the processes that grew the metal burn the ligands of Ru, Rh or Ir, and none confirms the model's growth from a chloride, or of a silicide or an aluminide. The model also missed our pass mark on published processes for Co, Cu, Ni, Pt, W and four nitrides, with no silicide or aluminide among them. They were listed beforehand, but the model was then changed after runs on closely related cycles, and a few weren't calculated. In rev-vdW-DF2 it grew the metal in 13 of 15 that did (7 if every adsorbate crowds every other, and 4 in RPBE), though two of those were only a Cu precursor's own decomposition. The count stayed at 13 until more of nitrogen's steps were added, which made it 14, but that came after these results had been seen, so the gain is no test. It grew the metal in just 2 of 12 more that had been set aside as poorer tests. It grew a conducting nitride in 2 of 10 that did, and only from 450 °C. Of 28 that gave an oxide, another nitride or nothing, it wrongly grew the conductor in 11 (4 with that crowding), and nothing in 14. With O₂ or O₃ as the only co-reactant, all 12 processes of Co, Cu, Ni and W really gave oxides, but it gave the metal in 7. It was off by a mean 122 K (23% of the absolute temperature; +89 K with its sign) in 11 lowest reported temperatures of growth, most of all on the nitrides, against 79 K for guessing their median. In 11 temperatures of decomposition, many only bounds and none on Cu or Ni, it was off by 264 K (51%; +264 K), or 135 K (26%; +84 K) with graphite, against 66 K. Those figures count as 650 °C the 2 that didn't grow below that, and the 7 that didn't decompose (1 with graphite)."], "members": [{"member": "Ni(CH2CHCH2)2", "note": "None up to 923 K in rev-vdW-DF2, r²SCAN+rVV10, optB88-vdW and RPBE. The cycles already deposit from 498 K in rev-vdW-DF2 (solid C) and 623 K in RPBE (solid C), and only the favouring of that solid keeps this from counting. How much of it would form wasn't calculated. Any metal from the precursor by itself grows at this compound face's rates, though it would soon cover the face, so such growth may be false. The precursor's carbon has no sink in the model's main runs, so any that stays shuts the face, and limits the growth by assumption. A lack of deposition by the precursor alone, or a window's upper end, is therefore no sign that it's stable. In the other limit, if its carbon can also become graphite with no barrier, which may be too easy, the precursor alone first goes on depositing at 325 °C in rev-vdW-DF2. Only bare C atoms and chains become graphite, so any other fragments can jam the face, and delay that by over 100 K. Growth counts as self-limited at 350 to 375 °C in rev-vdW-DF2; 350 °C in r²SCAN+rVV10, but may not be saturated, since at up to 100 K less the deposit rises steeply with a longer dose. In rev-vdW-DF2 at 375 to 400 °C a dose converts or removes nearly all of the main solid in the one layer within reach, so with a deeper reach it might go on."}, {"member": "Ni(CH2CHCH2)Cp", "note": "None up to 923 K in rev-vdW-DF2, r²SCAN+rVV10, optB88-vdW and RPBE. The precursor's carbon has no sink in the model's main runs, so any that stays shuts the face, and limits the growth by assumption. A lack of deposition by the precursor alone, or a window's upper end, is therefore no sign that it's stable. In the other limit, if its carbon can also become graphite with no barrier, which may be too easy, the precursor alone still stops up to 650 °C in rev-vdW-DF2. Other residues, or fragments that don't reach bare C, can still shut the face, so that is no sign of stability either."}, {"member": "Ni(CO)4", "note": "None up to 923 K in rev-vdW-DF2, r²SCAN+rVV10, optB88-vdW and RPBE. Any metal from the precursor by itself grows at this compound face's rates, though it would soon cover the face, so such growth may be false. The precursor's carbon has no sink in the model's main runs, so any that stays shuts the face, and limits the growth by assumption. A lack of deposition by the precursor alone, or a window's upper end, is therefore no sign that it's stable. In the other limit, if its carbon can also become graphite with no barrier, which may be too easy, the precursor alone first goes on depositing at 250 °C in rev-vdW-DF2. Only bare C atoms and chains become graphite, so any other fragments can jam the face, and delay that by over 100 K. Growth counts as self-limited at 325 °C in rev-vdW-DF2, though it's unlimited at a lower temperature. Only thresholds tell the two apart, so it may still rise in step with the dose. In rev-vdW-DF2 at 325 to 400 °C a dose converts or removes nearly all of the main solid in the one layer within reach, so with a deeper reach it might go on."}, {"member": "Ni(EtCp)2", "note": "None up to 923 K in rev-vdW-DF2, r²SCAN+rVV10, optB88-vdW and RPBE. Any metal from the precursor by itself grows at this compound face's rates, though it would soon cover the face, so such growth may be false. The precursor's carbon has no sink in the model's main runs, so any that stays shuts the face, and limits the growth by assumption. A lack of deposition by the precursor alone, or a window's upper end, is therefore no sign that it's stable. In the other limit, if its carbon can also become graphite with no barrier, which may be too easy, the precursor alone first goes on depositing at 325 °C in rev-vdW-DF2. Only bare C atoms and chains become graphite, so any other fragments can jam the face, and delay that by over 100 K. "}, {"member": "Ni(Me-amd)2", "note": "None up to 923 K in rev-vdW-DF2, r²SCAN+rVV10, optB88-vdW and RPBE. The cycles already deposit from 498 K in optB88-vdW (solid C) and 473 K in RPBE (solid C), and only the favouring of that solid keeps this from counting. How much of it would form wasn't calculated. Any metal from the precursor by itself grows at this compound face's rates, though it would soon cover the face, so such growth may be false. As the precursor lands, a ligand already lets go of much of its hold on the metal, so its binding includes that, and its first barriers aren't those of the whole molecule. Whether a search finds such a form is partly chance, and can make similar precursors' binding differ by over 2 eV. The precursor's carbon has no sink in the model's main runs, so any that stays shuts the face, and limits the growth by assumption. A lack of deposition by the precursor alone, or a window's upper end, is therefore no sign that it's stable. In the other limit, if its carbon can also become graphite with no barrier, which may be too easy, the precursor alone first goes on depositing at 150 °C in rev-vdW-DF2. Only bare C atoms and chains become graphite, so any other fragments can jam the face, and delay that by over 100 K. Growth counts as self-limited at 175 to 275 °C in optB88-vdW, though it's unlimited at a lower temperature. Only thresholds tell the two apart, so it may still rise in step with the dose. At 125 °C in rev-vdW-DF2, where no growth is given, Ni starts to deposit within 200 more cycles, though perhaps not as the pure film. A functional was run so long at one temperature at most, so growth may start late at others too. At 225 °C in rev-vdW-DF2; 200 and 300 °C in r²SCAN+rVV10; 150 °C in RPBE the cycles don't settle, but swing, and their mean is given. Such swings need the model's uniform layer, and may not be real. In rev-vdW-DF2 at 400 °C a dose converts or removes nearly all of the main solid in the one layer within reach, so with a deeper reach it might go on. Near or below the simulated amounts of N*, DFT's layers rebuild the face or react, so their saturation is unsure, and a real face may go on reacting."}, {"member": "Ni(PF3)4", "note": "None up to 923 K in rev-vdW-DF2, r²SCAN+rVV10, optB88-vdW and RPBE."}, {"member": "Ni(acac)2", "note": "None up to 923 K in rev-vdW-DF2, r²SCAN+rVV10, optB88-vdW and RPBE. Any metal from the precursor by itself grows at this compound face's rates, though it would soon cover the face, so such growth may be false. The precursor's carbon has no sink in the model's main runs, so any that stays shuts the face, and limits the growth by assumption. A lack of deposition by the precursor alone, or a window's upper end, is therefore no sign that it's stable. In the other limit, if its carbon can also become graphite with no barrier, which may be too easy, the precursor alone still stops up to 650 °C in rev-vdW-DF2. Other residues, or fragments that don't reach bare C, can still shut the face, so that is no sign of stability either. Near or below the simulated amounts of O*, DFT's layers rebuild the face or react, so their saturation is unsure, and a real face may go on reacting."}, {"member": "Ni(dmap)2", "note": "None up to 923 K in rev-vdW-DF2, r²SCAN+rVV10, optB88-vdW and RPBE. As the precursor lands, a ligand already lets go of much of its hold on the metal, so its binding includes that, and its first barriers aren't those of the whole molecule. Whether a search finds such a form is partly chance, and can make similar precursors' binding differ by over 2 eV. The precursor's carbon has no sink in the model's main runs, so any that stays shuts the face, and limits the growth by assumption. A lack of deposition by the precursor alone, or a window's upper end, is therefore no sign that it's stable. In the other limit, if its carbon can also become graphite with no barrier, which may be too easy, the precursor alone still stops up to 650 °C in rev-vdW-DF2. Other residues, or fragments that don't reach bare C, can still shut the face, so that is no sign of stability either. Near or below the simulated amounts of O*, DFT's layers rebuild the face or react, so their saturation is unsure, and a real face may go on reacting."}, {"member": "Ni(iPr-amd)2", "note": "None up to 923 K in rev-vdW-DF2, r²SCAN+rVV10, optB88-vdW and RPBE. Any metal from the precursor by itself grows at this compound face's rates, though it would soon cover the face, so such growth may be false. At 550 to 600 °C in optB88-vdW the deposit rises in step with the precursor's dose, though the precursor alone deposits almost nothing. That run has only the shared steps, and may crowd the precursor's own O, N or Si differently, so either result may be false. As the precursor lands, a ligand already lets go of much of its hold on the metal, so its binding includes that, and its first barriers aren't those of the whole molecule. Whether a search finds such a form is partly chance, and can make similar precursors' binding differ by over 2 eV. The precursor's carbon has no sink in the model's main runs, so any that stays shuts the face, and limits the growth by assumption. A lack of deposition by the precursor alone, or a window's upper end, is therefore no sign that it's stable. In the other limit, if its carbon can also become graphite with no barrier, which may be too easy, the precursor alone first goes on depositing at 375 °C in rev-vdW-DF2. Only bare C atoms and chains become graphite, so any other fragments can jam the face, and delay that by over 100 K."}, {"member": "Ni(iPr-dad)2", "note": "None up to 923 K in rev-vdW-DF2, r²SCAN+rVV10, optB88-vdW and RPBE. Any metal from the precursor by itself grows at this compound face's rates, though it would soon cover the face, so such growth may be false. The precursor's carbon has no sink in the model's main runs, so any that stays shuts the face, and limits the growth by assumption. A lack of deposition by the precursor alone, or a window's upper end, is therefore no sign that it's stable. In the other limit, if its carbon can also become graphite with no barrier, which may be too easy, the precursor alone first goes on depositing at 375 °C in rev-vdW-DF2. Only bare C atoms and chains become graphite, so any other fragments can jam the face, and delay that by over 100 K. "}, {"member": "Ni(tmeda)Cl2", "note": "None up to 923 K in rev-vdW-DF2, r²SCAN+rVV10 and optB88-vdW. The cycles already deposit from 398 K in rev-vdW-DF2 (solid C) and 423 K in optB88-vdW (solid C), and only the favouring of that solid keeps this from counting. How much of it would form wasn't calculated. At 375 to 450 °C in RPBE the deposit's ratio of Si to Ni is over an eighth off 1, so some or all of it is another silicide or the metal, though it counts as NiSi. Any metal from the precursor by itself grows at this compound face's rates, though it would soon cover the face, so such growth may be false. The precursor's carbon has no sink in the model's main runs, so any that stays shuts the face, and limits the growth by assumption. A lack of deposition by the precursor alone, or a window's upper end, is therefore no sign that it's stable. In the other limit, if its carbon can also become graphite with no barrier, which may be too easy, the precursor alone first goes on depositing at 650 °C in rev-vdW-DF2. Only bare C atoms and chains become graphite, so any other fragments can jam the face, and delay that by over 100 K. Each functional takes free Ni(tmeda)Cl2 at its own lowest spin, with 0 unpaired electrons in rev-vdW-DF2, but 2 in r²SCAN+rVV10 and 2 in RPBE. On the face they all began from rev-vdW-DF2's spin, so one that favours another may bind it too weakly, by up to several tenths of an eV. In rev-vdW-DF2 at 150 to 400 °C a dose converts or removes nearly all of the main solid in the one layer within reach, so with a deeper reach it might go on.", "RPBE": 648.0}, {"member": "NiCl2", "note": "None up to 923 K in rev-vdW-DF2, r²SCAN+rVV10 and optB88-vdW. At 475 to 550 °C in RPBE the deposit's ratio of Si to Ni is over an eighth off 1, so some or all of it is another silicide or the metal, though it counts as NiSi. For this halide the functionals may err downhill. rev-vdW-DF2's enthalpy of NiCl2(g) → Ni(s) + Cl2(g) at 25 °C is 0.29 eV, 63% under CCSD(T)'s 0.78 (which uses the metal's measured sublimation), and optB88-vdW's is near it. So their growth, above all by the precursor alone, may be false or begin too cold. Any metal from the precursor by itself grows at this compound face's rates, though it would soon cover the face, so such growth may be false. In rev-vdW-DF2 NiCl2's dose is over 10,000 times its vapour pressure at 50 to 275 °C, so it would probably just condense there. The model doesn't let it, so any growth there may be false. Growth counts as self-limited at 250 °C in optB88-vdW, though it's unlimited at a lower temperature. Only thresholds tell the two apart, so it may still rise in step with the dose. In rev-vdW-DF2 at 150 to 400 °C a dose converts or removes nearly all of the main solid in the one layer within reach, so with a deeper reach it might go on.", "RPBE": 748.0}, {"member": "NiCp(NO)", "note": "None up to 923 K in rev-vdW-DF2, r²SCAN+rVV10, optB88-vdW and RPBE. With shared crowding, 923 K. The cycles already deposit from 848 K in RPBE (solid SiO2), and only the favouring of that solid keeps this from counting. How much of it would form wasn't calculated. The precursor's carbon has no sink in the model's main runs, so any that stays shuts the face, and limits the growth by assumption. A lack of deposition by the precursor alone, or a window's upper end, is therefore no sign that it's stable. In the other limit, if its carbon can also become graphite with no barrier, which may be too easy, the precursor alone still stops up to 650 °C in rev-vdW-DF2. Other residues, or fragments that don't reach bare C, can still shut the face, so that is no sign of stability either. Near or below the simulated amounts of (Cp)*, N* and O*, DFT's layers rebuild the face or react, so their saturation is unsure, and a real face may go on reacting."}, {"member": "NiCp2", "note": "None up to 923 K in rev-vdW-DF2, r²SCAN+rVV10, optB88-vdW and RPBE. The precursor's carbon has no sink in the model's main runs, so any that stays shuts the face, and limits the growth by assumption. A lack of deposition by the precursor alone, or a window's upper end, is therefore no sign that it's stable. In the other limit, if its carbon can also become graphite with no barrier, which may be too easy, the precursor alone first goes on depositing at 525 °C in rev-vdW-DF2. Only bare C atoms and chains become graphite, so any other fragments can jam the face, and delay that by over 100 K."}]}, {"quantity": "the lowest temperature at which the precursor by itself goes on depositing its metal, or a carbide, nitride, oxide or phosphide of it, in K", "methods_and_checks": ["Our own mean-field simulations of thermal ALD on one face of the film, every 25 °C from 50 to 650 °C, with rate constants from plane-wave DFT: rev-vdW-DF2's structures and vibrations, and each functional's single points. Doses are 10 Pa of the precursor for 2 s and 100 Pa of each co-reactant for 10 s. optB88-vdW is close kin to rev-vdW-DF2, and RPBE has no dispersion, which can give a molecule a false barrier to landing. The model has only the film's own surface and buries free carbon only where a quantity says so, so it can miss the decomposition that ends a real window. It assumes that by-products never return, so that an uphill cycle can run, that a dose of Si or B limits itself, and that just one layer of a compound film can react in a cycle, and mixes freely. It also assumes that H and a co-reactant's own species don't crowd the precursor's, though in DFT's layers they do. Many windows rest on that, so a note gives rev-vdW-DF2's value with shared crowding where it differs. Each cycle has its own list of steps, whose choice can change a carbon-bearing precursor's growth hundreds of times, and decide whether there is any. A full layer can jam, since a step's products need their whole size in it, which can give a false lack of growth. Growth can be very sensitive to those sizes: making one residue 7% smaller cut one cycle's a hundredfold, and giving fragments that differ only in H their own sizes, in place of one, moved some onsets by over 200 K, in several functionals alike. Growth counts as the film's where it's near its composition, the precursor doesn't go on depositing with its residues, and no one foreign solid stays favoured, with over one atom a nm² of its foreign elements on the face, through all the doses (in unlimited growth, the precursor's) of the last cycle, or of most of the last ones where they swing. One usually is after some dose, so a real film may be impure. Growth doesn't count as self-limited where a longer dose of the precursor, or of a co-reactant with Al or Zn, was found to raise the deposit steeply, to several layers. All four functionals put every checked deposition from a halide, a carbonyl or RuO4 too far uphill, by about half of its enthalpy's mean size, so a lack of growth, or etching, may be false even where they agree. This model missed our pass mark against published processes (70% of each outcome right, and temperatures within 50 K, better than guessing their median and 75% in order). So did an earlier version, whose cases guided its changes. It ran at its own doses, on flat faces, and is fitted to no case, but wasn't built blind to any. Growth counted, self-limited or not, at any temperature that the paper tried, unless one foreign solid stayed favoured. The figures are rev-vdW-DF2's. Its new cases are too few for a pass. Of 6 processes that grew the metal, it grew it in 3, but all of those are just old cases with one more dose. In 6 that grew an oxide or a nitride, it grew no metal, but nothing else either. For 7 precursors, its temperatures of decomposition were a mean 219 K from the published ones (42% of the absolute temperature; +162 K with its sign), or 120 K (23%; +40 K) if their carbon can become graphite, against 85 K for guessing their median. Many of the published ones are only upper bounds, and one is disputed. On the old cases, which are no test of the changes, it grew the metal in 19 of the 24 that did (RPBE in 4, and rev-vdW-DF2 in 2 if every adsorbate crowds every other), and wrongly in 3 of the 11 that didn't. It was off by 78 K (16%; +58 K) in 18 lowest reported temperatures of growth, against 47 K for guessing, and by 267 K (50%; +255 K) in 8 of decomposition, or 126 K (24%; +37 K) with graphite, against 86 K. Temperatures outside 50 to 650 °C count as those ends, and without graphite 9 of the 15 precursors didn't decompose below 650 °C. Most of the processes that grew the metal burn the ligands of Ru, Rh or Ir, and none confirms the model's growth from a chloride, or of a silicide or an aluminide. The model also missed our pass mark on published processes for Co, Cu, Ni, Pt, W and four nitrides, with no silicide or aluminide among them. They were listed beforehand, but the model was then changed after runs on closely related cycles, and a few weren't calculated. In rev-vdW-DF2 it grew the metal in 13 of 15 that did (7 if every adsorbate crowds every other, and 4 in RPBE), though two of those were only a Cu precursor's own decomposition. The count stayed at 13 until more of nitrogen's steps were added, which made it 14, but that came after these results had been seen, so the gain is no test. It grew the metal in just 2 of 12 more that had been set aside as poorer tests. It grew a conducting nitride in 2 of 10 that did, and only from 450 °C. Of 28 that gave an oxide, another nitride or nothing, it wrongly grew the conductor in 11 (4 with that crowding), and nothing in 14. With O₂ or O₃ as the only co-reactant, all 12 processes of Co, Cu, Ni and W really gave oxides, but it gave the metal in 7. It was off by a mean 122 K (23% of the absolute temperature; +89 K with its sign) in 11 lowest reported temperatures of growth, most of all on the nitrides, against 79 K for guessing their median. In 11 temperatures of decomposition, many only bounds and none on Cu or Ni, it was off by 264 K (51%; +264 K), or 135 K (26%; +84 K) with graphite, against 66 K. Those figures count as 650 °C the 2 that didn't grow below that, and the 7 that didn't decompose (1 with graphite)."], "members": [{"member": "Ni(CH2CHCH2)2", "note": "With shared crowding, 673 K. Any metal from the precursor by itself grows at this compound face's rates, though it would soon cover the face, so such growth may be false. The precursor's carbon has no sink in the model's main runs, so any that stays shuts the face, and limits the growth by assumption. A lack of deposition by the precursor alone, or a window's upper end, is therefore no sign that it's stable. In the other limit, if its carbon can also become graphite with no barrier, which may be too easy, the precursor alone first goes on depositing at 325 °C in rev-vdW-DF2. Only bare C atoms and chains become graphite, so any other fragments can jam the face, and delay that by over 100 K.", "rev-vdW-DF2": 573.0, "RPBE": 648.0}, {"member": "Ni(CH2CHCH2)Cp", "note": "No temperature can be given in rev-vdW-DF2, r²SCAN+rVV10, optB88-vdW and RPBE. The precursor's carbon has no sink in the model's main runs, so any that stays shuts the face, and limits the growth by assumption. A lack of deposition by the precursor alone, or a window's upper end, is therefore no sign that it's stable. In the other limit, if its carbon can also become graphite with no barrier, which may be too easy, the precursor alone still stops up to 650 °C in rev-vdW-DF2. Other residues, or fragments that don't reach bare C, can still shut the face, so that is no sign of stability either."}, {"member": "Ni(CO)4", "note": "No temperature can be given in RPBE. Any metal from the precursor by itself grows at this compound face's rates, though it would soon cover the face, so such growth may be false. The precursor's carbon has no sink in the model's main runs, so any that stays shuts the face, and limits the growth by assumption. A lack of deposition by the precursor alone, or a window's upper end, is therefore no sign that it's stable. In the other limit, if its carbon can also become graphite with no barrier, which may be too easy, the precursor alone first goes on depositing at 250 °C in rev-vdW-DF2. Only bare C atoms and chains become graphite, so any other fragments can jam the face, and delay that by over 100 K.", "rev-vdW-DF2": 523.0, "r²SCAN+rVV10": 548.0, "optB88-vdW": 548.0}, {"member": "Ni(EtCp)2", "note": "No temperature can be given in RPBE. With shared crowding, none. Any metal from the precursor by itself grows at this compound face's rates, though it would soon cover the face, so such growth may be false. The precursor's carbon has no sink in the model's main runs, so any that stays shuts the face, and limits the growth by assumption. A lack of deposition by the precursor alone, or a window's upper end, is therefore no sign that it's stable. In the other limit, if its carbon can also become graphite with no barrier, which may be too easy, the precursor alone first goes on depositing at 325 °C in rev-vdW-DF2. Only bare C atoms and chains become graphite, so any other fragments can jam the face, and delay that by over 100 K.", "r²SCAN+rVV10": 698.0, "optB88-vdW": 573.0}, {"member": "Ni(Me-amd)2", "note": "With shared crowding, 448 K. Any metal from the precursor by itself grows at this compound face's rates, though it would soon cover the face, so such growth may be false. As the precursor lands, a ligand already lets go of much of its hold on the metal, so its binding includes that, and its first barriers aren't those of the whole molecule. Whether a search finds such a form is partly chance, and can make similar precursors' binding differ by over 2 eV. The precursor's carbon has no sink in the model's main runs, so any that stays shuts the face, and limits the growth by assumption. A lack of deposition by the precursor alone, or a window's upper end, is therefore no sign that it's stable. In the other limit, if its carbon can also become graphite with no barrier, which may be too easy, the precursor alone first goes on depositing at 150 °C in rev-vdW-DF2. Only bare C atoms and chains become graphite, so any other fragments can jam the face, and delay that by over 100 K. Near or below the simulated amounts of N*, DFT's layers rebuild the face or react, so their saturation is unsure, and a real face may go on reacting.", "rev-vdW-DF2": 423.0, "r²SCAN+rVV10": 423.0, "optB88-vdW": 448.0, "RPBE": 523.0}, {"member": "Ni(PF3)4", "note": "None up to 923 K in rev-vdW-DF2, r²SCAN+rVV10, optB88-vdW and RPBE."}, {"member": "Ni(acac)2", "note": "No temperature can be given in rev-vdW-DF2, r²SCAN+rVV10 and RPBE. With shared crowding, 823 K. Any metal from the precursor by itself grows at this compound face's rates, though it would soon cover the face, so such growth may be false. The precursor's carbon has no sink in the model's main runs, so any that stays shuts the face, and limits the growth by assumption. A lack of deposition by the precursor alone, or a window's upper end, is therefore no sign that it's stable. In the other limit, if its carbon can also become graphite with no barrier, which may be too easy, the precursor alone still stops up to 650 °C in rev-vdW-DF2. Other residues, or fragments that don't reach bare C, can still shut the face, so that is no sign of stability either. Near or below the simulated amounts of O*, DFT's layers rebuild the face or react, so their saturation is unsure, and a real face may go on reacting.", "optB88-vdW": 923.0}, {"member": "Ni(dmap)2", "note": "No temperature can be given in rev-vdW-DF2, r²SCAN+rVV10, optB88-vdW and RPBE. As the precursor lands, a ligand already lets go of much of its hold on the metal, so its binding includes that, and its first barriers aren't those of the whole molecule. Whether a search finds such a form is partly chance, and can make similar precursors' binding differ by over 2 eV. The precursor's carbon has no sink in the model's main runs, so any that stays shuts the face, and limits the growth by assumption. A lack of deposition by the precursor alone, or a window's upper end, is therefore no sign that it's stable. In the other limit, if its carbon can also become graphite with no barrier, which may be too easy, the precursor alone still stops up to 650 °C in rev-vdW-DF2. Other residues, or fragments that don't reach bare C, can still shut the face, so that is no sign of stability either. Near or below the simulated amounts of O*, DFT's layers rebuild the face or react, so their saturation is unsure, and a real face may go on reacting."}, {"member": "Ni(iPr-amd)2", "note": "No temperature can be given in rev-vdW-DF2, r²SCAN+rVV10 and RPBE. With shared crowding, 648 K. Any metal from the precursor by itself grows at this compound face's rates, though it would soon cover the face, so such growth may be false. At 550 to 600 °C in optB88-vdW the deposit rises in step with the precursor's dose, though the precursor alone deposits almost nothing. That run has only the shared steps, and may crowd the precursor's own O, N or Si differently, so either result may be false. As the precursor lands, a ligand already lets go of much of its hold on the metal, so its binding includes that, and its first barriers aren't those of the whole molecule. Whether a search finds such a form is partly chance, and can make similar precursors' binding differ by over 2 eV. The precursor's carbon has no sink in the model's main runs, so any that stays shuts the face, and limits the growth by assumption. A lack of deposition by the precursor alone, or a window's upper end, is therefore no sign that it's stable. In the other limit, if its carbon can also become graphite with no barrier, which may be too easy, the precursor alone first goes on depositing at 375 °C in rev-vdW-DF2. Only bare C atoms and chains become graphite, so any other fragments can jam the face, and delay that by over 100 K.", "optB88-vdW": 748.0}, {"member": "Ni(iPr-dad)2", "note": "No temperature can be given in r²SCAN+rVV10 and RPBE. With shared crowding, 673 K. Any metal from the precursor by itself grows at this compound face's rates, though it would soon cover the face, so such growth may be false. The precursor's carbon has no sink in the model's main runs, so any that stays shuts the face, and limits the growth by assumption. A lack of deposition by the precursor alone, or a window's upper end, is therefore no sign that it's stable. In the other limit, if its carbon can also become graphite with no barrier, which may be too easy, the precursor alone first goes on depositing at 375 °C in rev-vdW-DF2. Only bare C atoms and chains become graphite, so any other fragments can jam the face, and delay that by over 100 K.", "rev-vdW-DF2": 873.0, "optB88-vdW": 873.0}, {"member": "Ni(tmeda)Cl2", "note": "No temperature can be given in r²SCAN+rVV10 and RPBE. With shared crowding, 898 K. Any metal from the precursor by itself grows at this compound face's rates, though it would soon cover the face, so such growth may be false. The precursor's carbon has no sink in the model's main runs, so any that stays shuts the face, and limits the growth by assumption. A lack of deposition by the precursor alone, or a window's upper end, is therefore no sign that it's stable. In the other limit, if its carbon can also become graphite with no barrier, which may be too easy, the precursor alone first goes on depositing at 650 °C in rev-vdW-DF2. Only bare C atoms and chains become graphite, so any other fragments can jam the face, and delay that by over 100 K. Each functional takes free Ni(tmeda)Cl2 at its own lowest spin, with 0 unpaired electrons in rev-vdW-DF2, but 2 in r²SCAN+rVV10 and 2 in RPBE. On the face they all began from rev-vdW-DF2's spin, so one that favours another may bind it too weakly, by up to several tenths of an eV.", "rev-vdW-DF2": 923.0, "optB88-vdW": 873.0}, {"member": "NiCl2", "note": "For this halide the functionals may err downhill. rev-vdW-DF2's enthalpy of NiCl2(g) → Ni(s) + Cl2(g) at 25 °C is 0.29 eV, 63% under CCSD(T)'s 0.78 (which uses the metal's measured sublimation), and optB88-vdW's is near it. So their growth, above all by the precursor alone, may be false or begin too cold. Any metal from the precursor by itself grows at this compound face's rates, though it would soon cover the face, so such growth may be false. In rev-vdW-DF2 NiCl2's dose is over 10,000 times its vapour pressure at 50 to 275 °C, so it would probably just condense there. The model doesn't let it, so any growth there may be false.", "rev-vdW-DF2": 473.0, "r²SCAN+rVV10": 923.0, "optB88-vdW": 498.0, "RPBE": 923.0}, {"member": "NiCp(NO)", "note": "No temperature can be given in rev-vdW-DF2, r²SCAN+rVV10, optB88-vdW and RPBE. With shared crowding, 823 K. The precursor's carbon has no sink in the model's main runs, so any that stays shuts the face, and limits the growth by assumption. A lack of deposition by the precursor alone, or a window's upper end, is therefore no sign that it's stable. In the other limit, if its carbon can also become graphite with no barrier, which may be too easy, the precursor alone still stops up to 650 °C in rev-vdW-DF2. Other residues, or fragments that don't reach bare C, can still shut the face, so that is no sign of stability either. Near or below the simulated amounts of (Cp)*, N* and O*, DFT's layers rebuild the face or react, so their saturation is unsure, and a real face may go on reacting."}, {"member": "NiCp2", "note": "No temperature can be given in rev-vdW-DF2, r²SCAN+rVV10, optB88-vdW and RPBE. With shared crowding, 898 K. The precursor's carbon has no sink in the model's main runs, so any that stays shuts the face, and limits the growth by assumption. A lack of deposition by the precursor alone, or a window's upper end, is therefore no sign that it's stable. In the other limit, if its carbon can also become graphite with no barrier, which may be too easy, the precursor alone first goes on depositing at 525 °C in rev-vdW-DF2. Only bare C atoms and chains become graphite, so any other fragments can jam the face, and delay that by over 100 K."}]}, {"quantity": "the lowest temperature at which one dose of the precursor by itself leaves a C atom a nm² in broken ligands, in K", "methods_and_checks": ["Our own mean-field simulations of thermal ALD on one face of the film, every 25 °C from 50 to 650 °C, with rate constants from plane-wave DFT: rev-vdW-DF2's structures and vibrations, and each functional's single points. Doses are 10 Pa of the precursor for 2 s and 100 Pa of each co-reactant for 10 s. optB88-vdW is close kin to rev-vdW-DF2, and RPBE has no dispersion, which can give a molecule a false barrier to landing. The model has only the film's own surface and buries free carbon only where a quantity says so, so it can miss the decomposition that ends a real window. It assumes that by-products never return, so that an uphill cycle can run, that a dose of Si or B limits itself, and that just one layer of a compound film can react in a cycle, and mixes freely. It also assumes that H and a co-reactant's own species don't crowd the precursor's, though in DFT's layers they do. Many windows rest on that, so a note gives rev-vdW-DF2's value with shared crowding where it differs. Each cycle has its own list of steps, whose choice can change a carbon-bearing precursor's growth hundreds of times, and decide whether there is any. A full layer can jam, since a step's products need their whole size in it, which can give a false lack of growth. Growth can be very sensitive to those sizes: making one residue 7% smaller cut one cycle's a hundredfold, and giving fragments that differ only in H their own sizes, in place of one, moved some onsets by over 200 K, in several functionals alike. Growth counts as the film's where it's near its composition, the precursor doesn't go on depositing with its residues, and no one foreign solid stays favoured, with over one atom a nm² of its foreign elements on the face, through all the doses (in unlimited growth, the precursor's) of the last cycle, or of most of the last ones where they swing. One usually is after some dose, so a real film may be impure. Growth doesn't count as self-limited where a longer dose of the precursor, or of a co-reactant with Al or Zn, was found to raise the deposit steeply, to several layers. All four functionals put every checked deposition from a halide, a carbonyl or RuO4 too far uphill, by about half of its enthalpy's mean size, so a lack of growth, or etching, may be false even where they agree. This model missed our pass mark against published processes (70% of each outcome right, and temperatures within 50 K, better than guessing their median and 75% in order). So did an earlier version, whose cases guided its changes. It ran at its own doses, on flat faces, and is fitted to no case, but wasn't built blind to any. Growth counted, self-limited or not, at any temperature that the paper tried, unless one foreign solid stayed favoured. The figures are rev-vdW-DF2's. Its new cases are too few for a pass. Of 6 processes that grew the metal, it grew it in 3, but all of those are just old cases with one more dose. In 6 that grew an oxide or a nitride, it grew no metal, but nothing else either. For 7 precursors, its temperatures of decomposition were a mean 219 K from the published ones (42% of the absolute temperature; +162 K with its sign), or 120 K (23%; +40 K) if their carbon can become graphite, against 85 K for guessing their median. Many of the published ones are only upper bounds, and one is disputed. On the old cases, which are no test of the changes, it grew the metal in 19 of the 24 that did (RPBE in 4, and rev-vdW-DF2 in 2 if every adsorbate crowds every other), and wrongly in 3 of the 11 that didn't. It was off by 78 K (16%; +58 K) in 18 lowest reported temperatures of growth, against 47 K for guessing, and by 267 K (50%; +255 K) in 8 of decomposition, or 126 K (24%; +37 K) with graphite, against 86 K. Temperatures outside 50 to 650 °C count as those ends, and without graphite 9 of the 15 precursors didn't decompose below 650 °C. Most of the processes that grew the metal burn the ligands of Ru, Rh or Ir, and none confirms the model's growth from a chloride, or of a silicide or an aluminide. The model also missed our pass mark on published processes for Co, Cu, Ni, Pt, W and four nitrides, with no silicide or aluminide among them. They were listed beforehand, but the model was then changed after runs on closely related cycles, and a few weren't calculated. In rev-vdW-DF2 it grew the metal in 13 of 15 that did (7 if every adsorbate crowds every other, and 4 in RPBE), though two of those were only a Cu precursor's own decomposition. The count stayed at 13 until more of nitrogen's steps were added, which made it 14, but that came after these results had been seen, so the gain is no test. It grew the metal in just 2 of 12 more that had been set aside as poorer tests. It grew a conducting nitride in 2 of 10 that did, and only from 450 °C. Of 28 that gave an oxide, another nitride or nothing, it wrongly grew the conductor in 11 (4 with that crowding), and nothing in 14. With O₂ or O₃ as the only co-reactant, all 12 processes of Co, Cu, Ni and W really gave oxides, but it gave the metal in 7. It was off by a mean 122 K (23% of the absolute temperature; +89 K with its sign) in 11 lowest reported temperatures of growth, most of all on the nitrides, against 79 K for guessing their median. In 11 temperatures of decomposition, many only bounds and none on Cu or Ni, it was off by 264 K (51%; +264 K), or 135 K (26%; +84 K) with graphite, against 66 K. Those figures count as 650 °C the 2 that didn't grow below that, and the 7 that didn't decompose (1 with graphite)."], "members": [{"member": "Ni(CH2CHCH2)2", "note": "Perhaps lower in rev-vdW-DF2, r²SCAN+rVV10, optB88-vdW and RPBE. With shared crowding, 548 K. Any metal from the precursor by itself grows at this compound face's rates, though it would soon cover the face, so such growth may be false. The precursor's carbon has no sink in the model's main runs, so any that stays shuts the face, and limits the growth by assumption. A lack of deposition by the precursor alone, or a window's upper end, is therefore no sign that it's stable. In the other limit, if its carbon can also become graphite with no barrier, which may be too easy, the precursor alone first goes on depositing at 325 °C in rev-vdW-DF2. Only bare C atoms and chains become graphite, so any other fragments can jam the face, and delay that by over 100 K.", "rev-vdW-DF2": 323.0, "r²SCAN+rVV10": 323.0, "optB88-vdW": 323.0, "RPBE": 323.0}, {"member": "Ni(CH2CHCH2)Cp", "note": "Perhaps lower in rev-vdW-DF2, r²SCAN+rVV10 and optB88-vdW. With shared crowding, 473 K. The precursor's carbon has no sink in the model's main runs, so any that stays shuts the face, and limits the growth by assumption. A lack of deposition by the precursor alone, or a window's upper end, is therefore no sign that it's stable. In the other limit, if its carbon can also become graphite with no barrier, which may be too easy, the precursor alone still stops up to 650 °C in rev-vdW-DF2. Other residues, or fragments that don't reach bare C, can still shut the face, so that is no sign of stability either.", "rev-vdW-DF2": 323.0, "r²SCAN+rVV10": 323.0, "optB88-vdW": 323.0, "RPBE": 448.0}, {"member": "Ni(CO)4", "note": "None up to 923 K in rev-vdW-DF2, r²SCAN+rVV10, optB88-vdW and RPBE. Any metal from the precursor by itself grows at this compound face's rates, though it would soon cover the face, so such growth may be false. The precursor's carbon has no sink in the model's main runs, so any that stays shuts the face, and limits the growth by assumption. A lack of deposition by the precursor alone, or a window's upper end, is therefore no sign that it's stable. In the other limit, if its carbon can also become graphite with no barrier, which may be too easy, the precursor alone first goes on depositing at 250 °C in rev-vdW-DF2. Only bare C atoms and chains become graphite, so any other fragments can jam the face, and delay that by over 100 K."}, {"member": "Ni(EtCp)2", "note": "None up to 923 K in RPBE. Perhaps lower in rev-vdW-DF2, r²SCAN+rVV10 and optB88-vdW. Any metal from the precursor by itself grows at this compound face's rates, though it would soon cover the face, so such growth may be false. The precursor's carbon has no sink in the model's main runs, so any that stays shuts the face, and limits the growth by assumption. A lack of deposition by the precursor alone, or a window's upper end, is therefore no sign that it's stable. In the other limit, if its carbon can also become graphite with no barrier, which may be too easy, the precursor alone first goes on depositing at 325 °C in rev-vdW-DF2. Only bare C atoms and chains become graphite, so any other fragments can jam the face, and delay that by over 100 K.", "rev-vdW-DF2": 323.0, "r²SCAN+rVV10": 323.0, "optB88-vdW": 323.0}, {"member": "Ni(Me-amd)2", "note": "Perhaps lower in rev-vdW-DF2, r²SCAN+rVV10, optB88-vdW and RPBE. Any metal from the precursor by itself grows at this compound face's rates, though it would soon cover the face, so such growth may be false. As the precursor lands, a ligand already lets go of much of its hold on the metal, so its binding includes that, and its first barriers aren't those of the whole molecule. Whether a search finds such a form is partly chance, and can make similar precursors' binding differ by over 2 eV. The precursor's carbon has no sink in the model's main runs, so any that stays shuts the face, and limits the growth by assumption. A lack of deposition by the precursor alone, or a window's upper end, is therefore no sign that it's stable. In the other limit, if its carbon can also become graphite with no barrier, which may be too easy, the precursor alone first goes on depositing at 150 °C in rev-vdW-DF2. Only bare C atoms and chains become graphite, so any other fragments can jam the face, and delay that by over 100 K. Near or below the simulated amounts of N*, DFT's layers rebuild the face or react, so their saturation is unsure, and a real face may go on reacting.", "rev-vdW-DF2": 323.0, "r²SCAN+rVV10": 323.0, "optB88-vdW": 323.0, "RPBE": 323.0}, {"member": "Ni(acac)2", "note": "None up to 923 K in RPBE. Perhaps lower in rev-vdW-DF2, r²SCAN+rVV10 and optB88-vdW. Any metal from the precursor by itself grows at this compound face's rates, though it would soon cover the face, so such growth may be false. The precursor's carbon has no sink in the model's main runs, so any that stays shuts the face, and limits the growth by assumption. A lack of deposition by the precursor alone, or a window's upper end, is therefore no sign that it's stable. In the other limit, if its carbon can also become graphite with no barrier, which may be too easy, the precursor alone still stops up to 650 °C in rev-vdW-DF2. Other residues, or fragments that don't reach bare C, can still shut the face, so that is no sign of stability either. Near or below the simulated amounts of O*, DFT's layers rebuild the face or react, so their saturation is unsure, and a real face may go on reacting.", "rev-vdW-DF2": 323.0, "r²SCAN+rVV10": 323.0, "optB88-vdW": 323.0}, {"member": "Ni(dmap)2", "note": "Perhaps lower in rev-vdW-DF2, r²SCAN+rVV10 and optB88-vdW. With shared crowding, 448 K. As the precursor lands, a ligand already lets go of much of its hold on the metal, so its binding includes that, and its first barriers aren't those of the whole molecule. Whether a search finds such a form is partly chance, and can make similar precursors' binding differ by over 2 eV. The precursor's carbon has no sink in the model's main runs, so any that stays shuts the face, and limits the growth by assumption. A lack of deposition by the precursor alone, or a window's upper end, is therefore no sign that it's stable. In the other limit, if its carbon can also become graphite with no barrier, which may be too easy, the precursor alone still stops up to 650 °C in rev-vdW-DF2. Other residues, or fragments that don't reach bare C, can still shut the face, so that is no sign of stability either. Near or below the simulated amounts of O*, DFT's layers rebuild the face or react, so their saturation is unsure, and a real face may go on reacting.", "rev-vdW-DF2": 323.0, "r²SCAN+rVV10": 323.0, "optB88-vdW": 323.0}, {"member": "Ni(iPr-amd)2", "note": "None up to 923 K in RPBE. Perhaps lower in rev-vdW-DF2, r²SCAN+rVV10 and optB88-vdW. Any metal from the precursor by itself grows at this compound face's rates, though it would soon cover the face, so such growth may be false. At 550 to 600 °C in optB88-vdW the deposit rises in step with the precursor's dose, though the precursor alone deposits almost nothing. That run has only the shared steps, and may crowd the precursor's own O, N or Si differently, so either result may be false. As the precursor lands, a ligand already lets go of much of its hold on the metal, so its binding includes that, and its first barriers aren't those of the whole molecule. Whether a search finds such a form is partly chance, and can make similar precursors' binding differ by over 2 eV. The precursor's carbon has no sink in the model's main runs, so any that stays shuts the face, and limits the growth by assumption. A lack of deposition by the precursor alone, or a window's upper end, is therefore no sign that it's stable. In the other limit, if its carbon can also become graphite with no barrier, which may be too easy, the precursor alone first goes on depositing at 375 °C in rev-vdW-DF2. Only bare C atoms and chains become graphite, so any other fragments can jam the face, and delay that by over 100 K.", "rev-vdW-DF2": 323.0, "r²SCAN+rVV10": 323.0, "optB88-vdW": 323.0}, {"member": "Ni(iPr-dad)2", "note": "None up to 923 K in RPBE. Perhaps lower in rev-vdW-DF2, r²SCAN+rVV10 and optB88-vdW. Any metal from the precursor by itself grows at this compound face's rates, though it would soon cover the face, so such growth may be false. The precursor's carbon has no sink in the model's main runs, so any that stays shuts the face, and limits the growth by assumption. A lack of deposition by the precursor alone, or a window's upper end, is therefore no sign that it's stable. In the other limit, if its carbon can also become graphite with no barrier, which may be too easy, the precursor alone first goes on depositing at 375 °C in rev-vdW-DF2. Only bare C atoms and chains become graphite, so any other fragments can jam the face, and delay that by over 100 K.", "rev-vdW-DF2": 323.0, "r²SCAN+rVV10": 323.0, "optB88-vdW": 323.0}, {"member": "Ni(tmeda)Cl2", "note": "None up to 923 K in rev-vdW-DF2, r²SCAN+rVV10, optB88-vdW and RPBE. Any metal from the precursor by itself grows at this compound face's rates, though it would soon cover the face, so such growth may be false. The precursor's carbon has no sink in the model's main runs, so any that stays shuts the face, and limits the growth by assumption. A lack of deposition by the precursor alone, or a window's upper end, is therefore no sign that it's stable. In the other limit, if its carbon can also become graphite with no barrier, which may be too easy, the precursor alone first goes on depositing at 650 °C in rev-vdW-DF2. Only bare C atoms and chains become graphite, so any other fragments can jam the face, and delay that by over 100 K. Each functional takes free Ni(tmeda)Cl2 at its own lowest spin, with 0 unpaired electrons in rev-vdW-DF2, but 2 in r²SCAN+rVV10 and 2 in RPBE. On the face they all began from rev-vdW-DF2's spin, so one that favours another may bind it too weakly, by up to several tenths of an eV."}, {"member": "NiCp(NO)", "note": "With shared crowding, 548 K. The precursor's carbon has no sink in the model's main runs, so any that stays shuts the face, and limits the growth by assumption. A lack of deposition by the precursor alone, or a window's upper end, is therefore no sign that it's stable. In the other limit, if its carbon can also become graphite with no barrier, which may be too easy, the precursor alone still stops up to 650 °C in rev-vdW-DF2. Other residues, or fragments that don't reach bare C, can still shut the face, so that is no sign of stability either. Near or below the simulated amounts of (Cp)*, N* and O*, DFT's layers rebuild the face or react, so their saturation is unsure, and a real face may go on reacting.", "rev-vdW-DF2": 373.0, "r²SCAN+rVV10": 373.0, "optB88-vdW": 373.0, "RPBE": 448.0}, {"member": "NiCp2", "note": "None up to 923 K in RPBE. Perhaps lower in rev-vdW-DF2, r²SCAN+rVV10 and optB88-vdW. The precursor's carbon has no sink in the model's main runs, so any that stays shuts the face, and limits the growth by assumption. A lack of deposition by the precursor alone, or a window's upper end, is therefore no sign that it's stable. In the other limit, if its carbon can also become graphite with no barrier, which may be too easy, the precursor alone first goes on depositing at 525 °C in rev-vdW-DF2. Only bare C atoms and chains become graphite, so any other fragments can jam the face, and delay that by over 100 K.", "rev-vdW-DF2": 323.0, "r²SCAN+rVV10": 323.0, "optB88-vdW": 323.0}]}, {"quantity": "the lowest temperature at which the precursor by itself goes on depositing if its carbon can also become graphite with no barrier, in K", "methods_and_checks": ["Our own mean-field simulations of thermal ALD on one face of the film, every 25 °C from 50 to 650 °C, with rate constants from plane-wave DFT: rev-vdW-DF2's structures and vibrations, and each functional's single points. Doses are 10 Pa of the precursor for 2 s and 100 Pa of each co-reactant for 10 s. optB88-vdW is close kin to rev-vdW-DF2, and RPBE has no dispersion, which can give a molecule a false barrier to landing. The model has only the film's own surface and buries free carbon only where a quantity says so, so it can miss the decomposition that ends a real window. It assumes that by-products never return, so that an uphill cycle can run, that a dose of Si or B limits itself, and that just one layer of a compound film can react in a cycle, and mixes freely. It also assumes that H and a co-reactant's own species don't crowd the precursor's, though in DFT's layers they do. Many windows rest on that, so a note gives rev-vdW-DF2's value with shared crowding where it differs. Each cycle has its own list of steps, whose choice can change a carbon-bearing precursor's growth hundreds of times, and decide whether there is any. A full layer can jam, since a step's products need their whole size in it, which can give a false lack of growth. Growth can be very sensitive to those sizes: making one residue 7% smaller cut one cycle's a hundredfold, and giving fragments that differ only in H their own sizes, in place of one, moved some onsets by over 200 K, in several functionals alike. Growth counts as the film's where it's near its composition, the precursor doesn't go on depositing with its residues, and no one foreign solid stays favoured, with over one atom a nm² of its foreign elements on the face, through all the doses (in unlimited growth, the precursor's) of the last cycle, or of most of the last ones where they swing. One usually is after some dose, so a real film may be impure. Growth doesn't count as self-limited where a longer dose of the precursor, or of a co-reactant with Al or Zn, was found to raise the deposit steeply, to several layers. All four functionals put every checked deposition from a halide, a carbonyl or RuO4 too far uphill, by about half of its enthalpy's mean size, so a lack of growth, or etching, may be false even where they agree. This model missed our pass mark against published processes (70% of each outcome right, and temperatures within 50 K, better than guessing their median and 75% in order). So did an earlier version, whose cases guided its changes. It ran at its own doses, on flat faces, and is fitted to no case, but wasn't built blind to any. Growth counted, self-limited or not, at any temperature that the paper tried, unless one foreign solid stayed favoured. The figures are rev-vdW-DF2's. Its new cases are too few for a pass. Of 6 processes that grew the metal, it grew it in 3, but all of those are just old cases with one more dose. In 6 that grew an oxide or a nitride, it grew no metal, but nothing else either. For 7 precursors, its temperatures of decomposition were a mean 219 K from the published ones (42% of the absolute temperature; +162 K with its sign), or 120 K (23%; +40 K) if their carbon can become graphite, against 85 K for guessing their median. Many of the published ones are only upper bounds, and one is disputed. On the old cases, which are no test of the changes, it grew the metal in 19 of the 24 that did (RPBE in 4, and rev-vdW-DF2 in 2 if every adsorbate crowds every other), and wrongly in 3 of the 11 that didn't. It was off by 78 K (16%; +58 K) in 18 lowest reported temperatures of growth, against 47 K for guessing, and by 267 K (50%; +255 K) in 8 of decomposition, or 126 K (24%; +37 K) with graphite, against 86 K. Temperatures outside 50 to 650 °C count as those ends, and without graphite 9 of the 15 precursors didn't decompose below 650 °C. Most of the processes that grew the metal burn the ligands of Ru, Rh or Ir, and none confirms the model's growth from a chloride, or of a silicide or an aluminide. The model also missed our pass mark on published processes for Co, Cu, Ni, Pt, W and four nitrides, with no silicide or aluminide among them. They were listed beforehand, but the model was then changed after runs on closely related cycles, and a few weren't calculated. In rev-vdW-DF2 it grew the metal in 13 of 15 that did (7 if every adsorbate crowds every other, and 4 in RPBE), though two of those were only a Cu precursor's own decomposition. The count stayed at 13 until more of nitrogen's steps were added, which made it 14, but that came after these results had been seen, so the gain is no test. It grew the metal in just 2 of 12 more that had been set aside as poorer tests. It grew a conducting nitride in 2 of 10 that did, and only from 450 °C. Of 28 that gave an oxide, another nitride or nothing, it wrongly grew the conductor in 11 (4 with that crowding), and nothing in 14. With O₂ or O₃ as the only co-reactant, all 12 processes of Co, Cu, Ni and W really gave oxides, but it gave the metal in 7. It was off by a mean 122 K (23% of the absolute temperature; +89 K with its sign) in 11 lowest reported temperatures of growth, most of all on the nitrides, against 79 K for guessing their median. In 11 temperatures of decomposition, many only bounds and none on Cu or Ni, it was off by 264 K (51%; +264 K), or 135 K (26%; +84 K) with graphite, against 66 K. Those figures count as 650 °C the 2 that didn't grow below that, and the 7 that didn't decompose (1 with graphite)."], "members": [{"member": "Ni(CH2CHCH2)2", "note": "With shared crowding, 673 K. Any metal from the precursor by itself grows at this compound face's rates, though it would soon cover the face, so such growth may be false. The precursor's carbon has no sink in the model's main runs, so any that stays shuts the face, and limits the growth by assumption. A lack of deposition by the precursor alone, or a window's upper end, is therefore no sign that it's stable. In the other limit, if its carbon can also become graphite with no barrier, which may be too easy, the precursor alone first goes on depositing at 325 °C in rev-vdW-DF2. Only bare C atoms and chains become graphite, so any other fragments can jam the face, and delay that by over 100 K.", "RPBE": 623.0}, {"member": "Ni(CH2CHCH2)Cp", "note": "No temperature can be given in rev-vdW-DF2, r²SCAN+rVV10 and optB88-vdW. With shared crowding, 923 K. The precursor's carbon has no sink in the model's main runs, so any that stays shuts the face, and limits the growth by assumption. A lack of deposition by the precursor alone, or a window's upper end, is therefore no sign that it's stable. In the other limit, if its carbon can also become graphite with no barrier, which may be too easy, the precursor alone still stops up to 650 °C in rev-vdW-DF2. Other residues, or fragments that don't reach bare C, can still shut the face, so that is no sign of stability either.", "RPBE": 923.0}, {"member": "Ni(CO)4", "note": "No temperature can be given in RPBE. Any metal from the precursor by itself grows at this compound face's rates, though it would soon cover the face, so such growth may be false. The precursor's carbon has no sink in the model's main runs, so any that stays shuts the face, and limits the growth by assumption. A lack of deposition by the precursor alone, or a window's upper end, is therefore no sign that it's stable. In the other limit, if its carbon can also become graphite with no barrier, which may be too easy, the precursor alone first goes on depositing at 250 °C in rev-vdW-DF2. Only bare C atoms and chains become graphite, so any other fragments can jam the face, and delay that by over 100 K.", "rev-vdW-DF2": 523.0, "r²SCAN+rVV10": 548.0, "optB88-vdW": 548.0}, {"member": "Ni(EtCp)2", "note": "No temperature can be given in RPBE. With shared crowding, none. Any metal from the precursor by itself grows at this compound face's rates, though it would soon cover the face, so such growth may be false. The precursor's carbon has no sink in the model's main runs, so any that stays shuts the face, and limits the growth by assumption. A lack of deposition by the precursor alone, or a window's upper end, is therefore no sign that it's stable. In the other limit, if its carbon can also become graphite with no barrier, which may be too easy, the precursor alone first goes on depositing at 325 °C in rev-vdW-DF2. Only bare C atoms and chains become graphite, so any other fragments can jam the face, and delay that by over 100 K.", "r²SCAN+rVV10": 698.0, "optB88-vdW": 573.0}, {"member": "Ni(Me-amd)2", "note": "With shared crowding, 448 K. Any metal from the precursor by itself grows at this compound face's rates, though it would soon cover the face, so such growth may be false. As the precursor lands, a ligand already lets go of much of its hold on the metal, so its binding includes that, and its first barriers aren't those of the whole molecule. Whether a search finds such a form is partly chance, and can make similar precursors' binding differ by over 2 eV. The precursor's carbon has no sink in the model's main runs, so any that stays shuts the face, and limits the growth by assumption. A lack of deposition by the precursor alone, or a window's upper end, is therefore no sign that it's stable. In the other limit, if its carbon can also become graphite with no barrier, which may be too easy, the precursor alone first goes on depositing at 150 °C in rev-vdW-DF2. Only bare C atoms and chains become graphite, so any other fragments can jam the face, and delay that by over 100 K. Near or below the simulated amounts of N*, DFT's layers rebuild the face or react, so their saturation is unsure, and a real face may go on reacting.", "rev-vdW-DF2": 423.0, "r²SCAN+rVV10": 423.0, "optB88-vdW": 448.0, "RPBE": 523.0}, {"member": "Ni(acac)2", "note": "No temperature can be given in rev-vdW-DF2, r²SCAN+rVV10, optB88-vdW and RPBE. Any metal from the precursor by itself grows at this compound face's rates, though it would soon cover the face, so such growth may be false. The precursor's carbon has no sink in the model's main runs, so any that stays shuts the face, and limits the growth by assumption. A lack of deposition by the precursor alone, or a window's upper end, is therefore no sign that it's stable. In the other limit, if its carbon can also become graphite with no barrier, which may be too easy, the precursor alone still stops up to 650 °C in rev-vdW-DF2. Other residues, or fragments that don't reach bare C, can still shut the face, so that is no sign of stability either. Near or below the simulated amounts of O*, DFT's layers rebuild the face or react, so their saturation is unsure, and a real face may go on reacting."}, {"member": "Ni(dmap)2", "note": "No temperature can be given in rev-vdW-DF2, r²SCAN+rVV10, optB88-vdW and RPBE. As the precursor lands, a ligand already lets go of much of its hold on the metal, so its binding includes that, and its first barriers aren't those of the whole molecule. Whether a search finds such a form is partly chance, and can make similar precursors' binding differ by over 2 eV. The precursor's carbon has no sink in the model's main runs, so any that stays shuts the face, and limits the growth by assumption. A lack of deposition by the precursor alone, or a window's upper end, is therefore no sign that it's stable. In the other limit, if its carbon can also become graphite with no barrier, which may be too easy, the precursor alone still stops up to 650 °C in rev-vdW-DF2. Other residues, or fragments that don't reach bare C, can still shut the face, so that is no sign of stability either. Near or below the simulated amounts of O*, DFT's layers rebuild the face or react, so their saturation is unsure, and a real face may go on reacting."}, {"member": "Ni(iPr-amd)2", "note": "No temperature can be given in RPBE. Any metal from the precursor by itself grows at this compound face's rates, though it would soon cover the face, so such growth may be false. At 550 to 600 °C in optB88-vdW the deposit rises in step with the precursor's dose, though the precursor alone deposits almost nothing. That run has only the shared steps, and may crowd the precursor's own O, N or Si differently, so either result may be false. As the precursor lands, a ligand already lets go of much of its hold on the metal, so its binding includes that, and its first barriers aren't those of the whole molecule. Whether a search finds such a form is partly chance, and can make similar precursors' binding differ by over 2 eV. The precursor's carbon has no sink in the model's main runs, so any that stays shuts the face, and limits the growth by assumption. A lack of deposition by the precursor alone, or a window's upper end, is therefore no sign that it's stable. In the other limit, if its carbon can also become graphite with no barrier, which may be too easy, the precursor alone first goes on depositing at 375 °C in rev-vdW-DF2. Only bare C atoms and chains become graphite, so any other fragments can jam the face, and delay that by over 100 K.", "rev-vdW-DF2": 648.0, "r²SCAN+rVV10": 698.0, "optB88-vdW": 673.0}, {"member": "Ni(iPr-dad)2", "note": "No temperature can be given in RPBE. With shared crowding, none. Any metal from the precursor by itself grows at this compound face's rates, though it would soon cover the face, so such growth may be false. The precursor's carbon has no sink in the model's main runs, so any that stays shuts the face, and limits the growth by assumption. A lack of deposition by the precursor alone, or a window's upper end, is therefore no sign that it's stable. In the other limit, if its carbon can also become graphite with no barrier, which may be too easy, the precursor alone first goes on depositing at 375 °C in rev-vdW-DF2. Only bare C atoms and chains become graphite, so any other fragments can jam the face, and delay that by over 100 K.", "rev-vdW-DF2": 648.0, "r²SCAN+rVV10": 698.0, "optB88-vdW": 673.0}, {"member": "Ni(tmeda)Cl2", "note": "No temperature can be given in r²SCAN+rVV10. With shared crowding, 898 K. Any metal from the precursor by itself grows at this compound face's rates, though it would soon cover the face, so such growth may be false. The precursor's carbon has no sink in the model's main runs, so any that stays shuts the face, and limits the growth by assumption. A lack of deposition by the precursor alone, or a window's upper end, is therefore no sign that it's stable. In the other limit, if its carbon can also become graphite with no barrier, which may be too easy, the precursor alone first goes on depositing at 650 °C in rev-vdW-DF2. Only bare C atoms and chains become graphite, so any other fragments can jam the face, and delay that by over 100 K. Each functional takes free Ni(tmeda)Cl2 at its own lowest spin, with 0 unpaired electrons in rev-vdW-DF2, but 2 in r²SCAN+rVV10 and 2 in RPBE. On the face they all began from rev-vdW-DF2's spin, so one that favours another may bind it too weakly, by up to several tenths of an eV.", "rev-vdW-DF2": 923.0, "optB88-vdW": 898.0, "RPBE": 848.0}, {"member": "NiCp(NO)", "note": "No temperature can be given in rev-vdW-DF2, r²SCAN+rVV10, optB88-vdW and RPBE. With shared crowding, 798 K. The precursor's carbon has no sink in the model's main runs, so any that stays shuts the face, and limits the growth by assumption. A lack of deposition by the precursor alone, or a window's upper end, is therefore no sign that it's stable. In the other limit, if its carbon can also become graphite with no barrier, which may be too easy, the precursor alone still stops up to 650 °C in rev-vdW-DF2. Other residues, or fragments that don't reach bare C, can still shut the face, so that is no sign of stability either. Near or below the simulated amounts of (Cp)*, N* and O*, DFT's layers rebuild the face or react, so their saturation is unsure, and a real face may go on reacting."}, {"member": "NiCp2", "note": "No temperature can be given in RPBE. With shared crowding, 823 K. The precursor's carbon has no sink in the model's main runs, so any that stays shuts the face, and limits the growth by assumption. A lack of deposition by the precursor alone, or a window's upper end, is therefore no sign that it's stable. In the other limit, if its carbon can also become graphite with no barrier, which may be too easy, the precursor alone first goes on depositing at 525 °C in rev-vdW-DF2. Only bare C atoms and chains become graphite, so any other fragments can jam the face, and delay that by over 100 K.", "rev-vdW-DF2": 798.0, "r²SCAN+rVV10": 773.0, "optB88-vdW": 773.0}]}, {"quantity": "the width of the film's window of self-limited growth up to 400 °C, in K (25 for each temperature in it)", "methods_and_checks": ["Our own mean-field simulations of thermal ALD on one face of the film, every 25 °C from 50 to 650 °C, with rate constants from plane-wave DFT: rev-vdW-DF2's structures and vibrations, and each functional's single points. Doses are 10 Pa of the precursor for 2 s and 100 Pa of each co-reactant for 10 s. optB88-vdW is close kin to rev-vdW-DF2, and RPBE has no dispersion, which can give a molecule a false barrier to landing. The model has only the film's own surface and buries free carbon only where a quantity says so, so it can miss the decomposition that ends a real window. It assumes that by-products never return, so that an uphill cycle can run, that a dose of Si or B limits itself, and that just one layer of a compound film can react in a cycle, and mixes freely. It also assumes that H and a co-reactant's own species don't crowd the precursor's, though in DFT's layers they do. Many windows rest on that, so a note gives rev-vdW-DF2's value with shared crowding where it differs. Each cycle has its own list of steps, whose choice can change a carbon-bearing precursor's growth hundreds of times, and decide whether there is any. A full layer can jam, since a step's products need their whole size in it, which can give a false lack of growth. Growth can be very sensitive to those sizes: making one residue 7% smaller cut one cycle's a hundredfold, and giving fragments that differ only in H their own sizes, in place of one, moved some onsets by over 200 K, in several functionals alike. Growth counts as the film's where it's near its composition, the precursor doesn't go on depositing with its residues, and no one foreign solid stays favoured, with over one atom a nm² of its foreign elements on the face, through all the doses (in unlimited growth, the precursor's) of the last cycle, or of most of the last ones where they swing. One usually is after some dose, so a real film may be impure. Growth doesn't count as self-limited where a longer dose of the precursor, or of a co-reactant with Al or Zn, was found to raise the deposit steeply, to several layers. All four functionals put every checked deposition from a halide, a carbonyl or RuO4 too far uphill, by about half of its enthalpy's mean size, so a lack of growth, or etching, may be false even where they agree. This model missed our pass mark against published processes (70% of each outcome right, and temperatures within 50 K, better than guessing their median and 75% in order). So did an earlier version, whose cases guided its changes. It ran at its own doses, on flat faces, and is fitted to no case, but wasn't built blind to any. Growth counted, self-limited or not, at any temperature that the paper tried, unless one foreign solid stayed favoured. The figures are rev-vdW-DF2's. Its new cases are too few for a pass. Of 6 processes that grew the metal, it grew it in 3, but all of those are just old cases with one more dose. In 6 that grew an oxide or a nitride, it grew no metal, but nothing else either. For 7 precursors, its temperatures of decomposition were a mean 219 K from the published ones (42% of the absolute temperature; +162 K with its sign), or 120 K (23%; +40 K) if their carbon can become graphite, against 85 K for guessing their median. Many of the published ones are only upper bounds, and one is disputed. On the old cases, which are no test of the changes, it grew the metal in 19 of the 24 that did (RPBE in 4, and rev-vdW-DF2 in 2 if every adsorbate crowds every other), and wrongly in 3 of the 11 that didn't. It was off by 78 K (16%; +58 K) in 18 lowest reported temperatures of growth, against 47 K for guessing, and by 267 K (50%; +255 K) in 8 of decomposition, or 126 K (24%; +37 K) with graphite, against 86 K. Temperatures outside 50 to 650 °C count as those ends, and without graphite 9 of the 15 precursors didn't decompose below 650 °C. Most of the processes that grew the metal burn the ligands of Ru, Rh or Ir, and none confirms the model's growth from a chloride, or of a silicide or an aluminide. The model also missed our pass mark on published processes for Co, Cu, Ni, Pt, W and four nitrides, with no silicide or aluminide among them. They were listed beforehand, but the model was then changed after runs on closely related cycles, and a few weren't calculated. In rev-vdW-DF2 it grew the metal in 13 of 15 that did (7 if every adsorbate crowds every other, and 4 in RPBE), though two of those were only a Cu precursor's own decomposition. The count stayed at 13 until more of nitrogen's steps were added, which made it 14, but that came after these results had been seen, so the gain is no test. It grew the metal in just 2 of 12 more that had been set aside as poorer tests. It grew a conducting nitride in 2 of 10 that did, and only from 450 °C. Of 28 that gave an oxide, another nitride or nothing, it wrongly grew the conductor in 11 (4 with that crowding), and nothing in 14. With O₂ or O₃ as the only co-reactant, all 12 processes of Co, Cu, Ni and W really gave oxides, but it gave the metal in 7. It was off by a mean 122 K (23% of the absolute temperature; +89 K with its sign) in 11 lowest reported temperatures of growth, most of all on the nitrides, against 79 K for guessing their median. In 11 temperatures of decomposition, many only bounds and none on Cu or Ni, it was off by 264 K (51%; +264 K), or 135 K (26%; +84 K) with graphite, against 66 K. Those figures count as 650 °C the 2 that didn't grow below that, and the 7 that didn't decompose (1 with graphite)."], "members": [{"member": "Ni(CH2CHCH2)2", "note": "Any metal from the precursor by itself grows at this compound face's rates, though it would soon cover the face, so such growth may be false. The precursor's carbon has no sink in the model's main runs, so any that stays shuts the face, and limits the growth by assumption. A lack of deposition by the precursor alone, or a window's upper end, is therefore no sign that it's stable. In the other limit, if its carbon can also become graphite with no barrier, which may be too easy, the precursor alone first goes on depositing at 325 °C in rev-vdW-DF2. Only bare C atoms and chains become graphite, so any other fragments can jam the face, and delay that by over 100 K. Growth counts as self-limited at 350 to 375 °C in rev-vdW-DF2; 350 °C in r²SCAN+rVV10, but may not be saturated, since at up to 100 K less the deposit rises steeply with a longer dose. In rev-vdW-DF2 at 375 to 400 °C a dose converts or removes nearly all of the main solid in the one layer within reach, so with a deeper reach it might go on.", "rev-vdW-DF2": 0.0, "r²SCAN+rVV10": 0.0, "optB88-vdW": 0.0, "RPBE": 0.0}, {"member": "Ni(CH2CHCH2)Cp", "note": "The precursor's carbon has no sink in the model's main runs, so any that stays shuts the face, and limits the growth by assumption. A lack of deposition by the precursor alone, or a window's upper end, is therefore no sign that it's stable. In the other limit, if its carbon can also become graphite with no barrier, which may be too easy, the precursor alone still stops up to 650 °C in rev-vdW-DF2. Other residues, or fragments that don't reach bare C, can still shut the face, so that is no sign of stability either.", "rev-vdW-DF2": 0.0, "r²SCAN+rVV10": 0.0, "optB88-vdW": 0.0, "RPBE": 0.0}, {"member": "Ni(CO)4", "note": "Any metal from the precursor by itself grows at this compound face's rates, though it would soon cover the face, so such growth may be false. The precursor's carbon has no sink in the model's main runs, so any that stays shuts the face, and limits the growth by assumption. A lack of deposition by the precursor alone, or a window's upper end, is therefore no sign that it's stable. In the other limit, if its carbon can also become graphite with no barrier, which may be too easy, the precursor alone first goes on depositing at 250 °C in rev-vdW-DF2. Only bare C atoms and chains become graphite, so any other fragments can jam the face, and delay that by over 100 K. Growth counts as self-limited at 325 °C in rev-vdW-DF2, though it's unlimited at a lower temperature. Only thresholds tell the two apart, so it may still rise in step with the dose. In rev-vdW-DF2 at 325 to 400 °C a dose converts or removes nearly all of the main solid in the one layer within reach, so with a deeper reach it might go on.", "rev-vdW-DF2": 0.0, "r²SCAN+rVV10": 0.0, "optB88-vdW": 0.0, "RPBE": 0.0}, {"member": "Ni(EtCp)2", "note": "Any metal from the precursor by itself grows at this compound face's rates, though it would soon cover the face, so such growth may be false. The precursor's carbon has no sink in the model's main runs, so any that stays shuts the face, and limits the growth by assumption. A lack of deposition by the precursor alone, or a window's upper end, is therefore no sign that it's stable. In the other limit, if its carbon can also become graphite with no barrier, which may be too easy, the precursor alone first goes on depositing at 325 °C in rev-vdW-DF2. Only bare C atoms and chains become graphite, so any other fragments can jam the face, and delay that by over 100 K. ", "rev-vdW-DF2": 0.0, "r²SCAN+rVV10": 0.0, "optB88-vdW": 0.0, "RPBE": 0.0}, {"member": "Ni(Me-amd)2", "note": "Any metal from the precursor by itself grows at this compound face's rates, though it would soon cover the face, so such growth may be false. As the precursor lands, a ligand already lets go of much of its hold on the metal, so its binding includes that, and its first barriers aren't those of the whole molecule. Whether a search finds such a form is partly chance, and can make similar precursors' binding differ by over 2 eV. The precursor's carbon has no sink in the model's main runs, so any that stays shuts the face, and limits the growth by assumption. A lack of deposition by the precursor alone, or a window's upper end, is therefore no sign that it's stable. In the other limit, if its carbon can also become graphite with no barrier, which may be too easy, the precursor alone first goes on depositing at 150 °C in rev-vdW-DF2. Only bare C atoms and chains become graphite, so any other fragments can jam the face, and delay that by over 100 K. Growth counts as self-limited at 175 to 275 °C in optB88-vdW, though it's unlimited at a lower temperature. Only thresholds tell the two apart, so it may still rise in step with the dose. At 125 °C in rev-vdW-DF2, where no growth is given, Ni starts to deposit within 200 more cycles, though perhaps not as the pure film. A functional was run so long at one temperature at most, so growth may start late at others too. At 225 °C in rev-vdW-DF2; 200 and 300 °C in r²SCAN+rVV10; 150 °C in RPBE the cycles don't settle, but swing, and their mean is given. Such swings need the model's uniform layer, and may not be real. In rev-vdW-DF2 at 400 °C a dose converts or removes nearly all of the main solid in the one layer within reach, so with a deeper reach it might go on. Near or below the simulated amounts of N*, DFT's layers rebuild the face or react, so their saturation is unsure, and a real face may go on reacting.", "rev-vdW-DF2": 0.0, "r²SCAN+rVV10": 0.0, "optB88-vdW": 0.0, "RPBE": 0.0}, {"member": "Ni(PF3)4", "rev-vdW-DF2": 0.0, "r²SCAN+rVV10": 0.0, "optB88-vdW": 0.0, "RPBE": 0.0}, {"member": "Ni(acac)2", "note": "Any metal from the precursor by itself grows at this compound face's rates, though it would soon cover the face, so such growth may be false. The precursor's carbon has no sink in the model's main runs, so any that stays shuts the face, and limits the growth by assumption. A lack of deposition by the precursor alone, or a window's upper end, is therefore no sign that it's stable. In the other limit, if its carbon can also become graphite with no barrier, which may be too easy, the precursor alone still stops up to 650 °C in rev-vdW-DF2. Other residues, or fragments that don't reach bare C, can still shut the face, so that is no sign of stability either. Near or below the simulated amounts of O*, DFT's layers rebuild the face or react, so their saturation is unsure, and a real face may go on reacting.", "rev-vdW-DF2": 0.0, "r²SCAN+rVV10": 0.0, "optB88-vdW": 0.0, "RPBE": 0.0}, {"member": "Ni(dmap)2", "note": "As the precursor lands, a ligand already lets go of much of its hold on the metal, so its binding includes that, and its first barriers aren't those of the whole molecule. Whether a search finds such a form is partly chance, and can make similar precursors' binding differ by over 2 eV. The precursor's carbon has no sink in the model's main runs, so any that stays shuts the face, and limits the growth by assumption. A lack of deposition by the precursor alone, or a window's upper end, is therefore no sign that it's stable. In the other limit, if its carbon can also become graphite with no barrier, which may be too easy, the precursor alone still stops up to 650 °C in rev-vdW-DF2. Other residues, or fragments that don't reach bare C, can still shut the face, so that is no sign of stability either. Near or below the simulated amounts of O*, DFT's layers rebuild the face or react, so their saturation is unsure, and a real face may go on reacting.", "rev-vdW-DF2": 0.0, "r²SCAN+rVV10": 0.0, "optB88-vdW": 0.0, "RPBE": 0.0}, {"member": "Ni(iPr-amd)2", "note": "Any metal from the precursor by itself grows at this compound face's rates, though it would soon cover the face, so such growth may be false. At 550 to 600 °C in optB88-vdW the deposit rises in step with the precursor's dose, though the precursor alone deposits almost nothing. That run has only the shared steps, and may crowd the precursor's own O, N or Si differently, so either result may be false. As the precursor lands, a ligand already lets go of much of its hold on the metal, so its binding includes that, and its first barriers aren't those of the whole molecule. Whether a search finds such a form is partly chance, and can make similar precursors' binding differ by over 2 eV. The precursor's carbon has no sink in the model's main runs, so any that stays shuts the face, and limits the growth by assumption. A lack of deposition by the precursor alone, or a window's upper end, is therefore no sign that it's stable. In the other limit, if its carbon can also become graphite with no barrier, which may be too easy, the precursor alone first goes on depositing at 375 °C in rev-vdW-DF2. Only bare C atoms and chains become graphite, so any other fragments can jam the face, and delay that by over 100 K.", "rev-vdW-DF2": 0.0, "r²SCAN+rVV10": 0.0, "optB88-vdW": 0.0, "RPBE": 0.0}, {"member": "Ni(iPr-dad)2", "note": "Any metal from the precursor by itself grows at this compound face's rates, though it would soon cover the face, so such growth may be false. The precursor's carbon has no sink in the model's main runs, so any that stays shuts the face, and limits the growth by assumption. A lack of deposition by the precursor alone, or a window's upper end, is therefore no sign that it's stable. In the other limit, if its carbon can also become graphite with no barrier, which may be too easy, the precursor alone first goes on depositing at 375 °C in rev-vdW-DF2. Only bare C atoms and chains become graphite, so any other fragments can jam the face, and delay that by over 100 K. ", "rev-vdW-DF2": 0.0, "r²SCAN+rVV10": 0.0, "optB88-vdW": 0.0, "RPBE": 0.0}, {"member": "Ni(tmeda)Cl2", "note": "At 375 to 450 °C in RPBE the deposit's ratio of Si to Ni is over an eighth off 1, so some or all of it is another silicide or the metal, though it counts as NiSi. Any metal from the precursor by itself grows at this compound face's rates, though it would soon cover the face, so such growth may be false. The precursor's carbon has no sink in the model's main runs, so any that stays shuts the face, and limits the growth by assumption. A lack of deposition by the precursor alone, or a window's upper end, is therefore no sign that it's stable. In the other limit, if its carbon can also become graphite with no barrier, which may be too easy, the precursor alone first goes on depositing at 650 °C in rev-vdW-DF2. Only bare C atoms and chains become graphite, so any other fragments can jam the face, and delay that by over 100 K. Each functional takes free Ni(tmeda)Cl2 at its own lowest spin, with 0 unpaired electrons in rev-vdW-DF2, but 2 in r²SCAN+rVV10 and 2 in RPBE. On the face they all began from rev-vdW-DF2's spin, so one that favours another may bind it too weakly, by up to several tenths of an eV. In rev-vdW-DF2 at 150 to 400 °C a dose converts or removes nearly all of the main solid in the one layer within reach, so with a deeper reach it might go on.", "rev-vdW-DF2": 0.0, "r²SCAN+rVV10": 0.0, "optB88-vdW": 0.0, "RPBE": 50.0}, {"member": "NiCl2", "note": "At 475 to 550 °C in RPBE the deposit's ratio of Si to Ni is over an eighth off 1, so some or all of it is another silicide or the metal, though it counts as NiSi. For this halide the functionals may err downhill. rev-vdW-DF2's enthalpy of NiCl2(g) → Ni(s) + Cl2(g) at 25 °C is 0.29 eV, 63% under CCSD(T)'s 0.78 (which uses the metal's measured sublimation), and optB88-vdW's is near it. So their growth, above all by the precursor alone, may be false or begin too cold. Any metal from the precursor by itself grows at this compound face's rates, though it would soon cover the face, so such growth may be false. In rev-vdW-DF2 NiCl2's dose is over 10,000 times its vapour pressure at 50 to 275 °C, so it would probably just condense there. The model doesn't let it, so any growth there may be false. Growth counts as self-limited at 250 °C in optB88-vdW, though it's unlimited at a lower temperature. Only thresholds tell the two apart, so it may still rise in step with the dose. In rev-vdW-DF2 at 150 to 400 °C a dose converts or removes nearly all of the main solid in the one layer within reach, so with a deeper reach it might go on.", "rev-vdW-DF2": 0.0, "r²SCAN+rVV10": 0.0, "optB88-vdW": 0.0, "RPBE": 0.0}, {"member": "NiCp(NO)", "note": "The precursor's carbon has no sink in the model's main runs, so any that stays shuts the face, and limits the growth by assumption. A lack of deposition by the precursor alone, or a window's upper end, is therefore no sign that it's stable. In the other limit, if its carbon can also become graphite with no barrier, which may be too easy, the precursor alone still stops up to 650 °C in rev-vdW-DF2. Other residues, or fragments that don't reach bare C, can still shut the face, so that is no sign of stability either. Near or below the simulated amounts of (Cp)*, N* and O*, DFT's layers rebuild the face or react, so their saturation is unsure, and a real face may go on reacting.", "rev-vdW-DF2": 0.0, "r²SCAN+rVV10": 0.0, "optB88-vdW": 0.0, "RPBE": 0.0}, {"member": "NiCp2", "note": "The precursor's carbon has no sink in the model's main runs, so any that stays shuts the face, and limits the growth by assumption. A lack of deposition by the precursor alone, or a window's upper end, is therefore no sign that it's stable. In the other limit, if its carbon can also become graphite with no barrier, which may be too easy, the precursor alone first goes on depositing at 525 °C in rev-vdW-DF2. Only bare C atoms and chains become graphite, so any other fragments can jam the face, and delay that by over 100 K.", "rev-vdW-DF2": 0.0, "r²SCAN+rVV10": 0.0, "optB88-vdW": 0.0, "RPBE": 0.0}], "agreement": {"margin": 25.0, "all methods but RPBE": {"on_each_member's_sign": {"agree": 0, "disagree": 0, "too_close_to_tell": 14}, "on_each_pair's_order": {"agree": 0, "disagree": 0, "too_close_to_tell": 91}}, "all methods": {"on_each_member's_sign": {"agree": 0, "disagree": 0, "too_close_to_tell": 14}, "on_each_pair's_order": {"agree": 0, "disagree": 0, "too_close_to_tell": 91}}, "r²SCAN+rVV10 against rev-vdW-DF2": {"on_each_member's_sign": {"agree": 0, "disagree": 0, "too_close_to_tell": 14}, "on_each_pair's_order": {"agree": 0, "disagree": 0, "too_close_to_tell": 91}, "mean_difference": 0.0, "mean_absolute_difference_as_percent_of_the_mean_size": null, "mean_absolute_difference_in_changes_between_members_as_percent_of_their_mean_size": null}, "optB88-vdW against rev-vdW-DF2": {"on_each_member's_sign": {"agree": 0, "disagree": 0, "too_close_to_tell": 14}, "on_each_pair's_order": {"agree": 0, "disagree": 0, "too_close_to_tell": 91}, "mean_difference": 0.0, "mean_absolute_difference_as_percent_of_the_mean_size": null, "mean_absolute_difference_in_changes_between_members_as_percent_of_their_mean_size": null}, "RPBE against rev-vdW-DF2": {"on_each_member's_sign": {"agree": 0, "disagree": 0, "too_close_to_tell": 14}, "on_each_pair's_order": {"agree": 0, "disagree": 0, "too_close_to_tell": 91}, "mean_difference": 3.57, "mean_absolute_difference_as_percent_of_the_mean_size": null, "mean_absolute_difference_in_changes_between_members_as_percent_of_their_mean_size": null}}}]}